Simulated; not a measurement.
{"series": "Selective deposition: MoCl₅ [molybdenum pentachloride] on a layer of each inhibitor on methylated amorphous SiO₂ (a model of SiOCH), with 2.8 Si–CH₃ and 1.4 OH per nm²", "what_changes": "the inhibitor", "about": "These values are gathered from the members' own records, and the series may have further members that aren't given here. A pair of members is compared in the methods that have both. The methods disagree on it if two put it in opposite orders, each by more than any stated margin, and it's otherwise too close to tell if one is within that margin. Signs are counted likewise. A percentage is null where the mean size is within the margin. Agreement between methods doesn't show that they're right.", "quantities": [{"quantity": "the whole precursor's adsorption energy on the full layer, in eV", "methods_and_checks": ["Plane-wave PAW DFT on slabs in the DFT code. Learned potentials proposed the structures, r²SCAN+rVV10 converged them, and any other method is a single point on those. Energies have no zero-point terms. Each member has the fastest of its searched reactions, by transition-state theory at 250 °C and 10 Pa, so the sort can change along the series. A product can fall back until its by-product leaves, or until a further step uses it up, which is assumed to take a second. An H atom that splits off an arriving molecule on a metal is assumed not to return. The layer is one packing in a small periodic cell, on an ideal slab, and a missing molecule repeats in every cell. A real layer has a range of gaps, and boundaries and dirt, and can spread aside to make room. A co-reactant can also change it, as by hydrolysing a silane's remaining ligands. So these numbers don't say whether a real film grows. No barrier in a layer has been checked against a measurement. Forty cases on layers were searched again, from another seed and with twice the effort. In r²SCAN+rVV10, 76 bound states moved by 0.06 eV on average (5% of the binding), and three were lower by 0.2 to 0.9 eV. 126 reactions' tops moved by 0.15 eV (13% of their mean distance from the gas's level): 12 were lower by 0.2 to 1.3 eV, and 14 higher by 0.2 to 1.0. So the fastest rate at 250 °C moved over a hundredfold on 17 of 75 faces. Both searches share their potentials and their rules for sites, and can miss the same path. These are calculated steps on ideal slabs, and no forecast of whether or where a film grows, even where the methods agree. A rule that we built on such steps called 22 of 50 published cases of selective deposition rightly (44%), where always saying “no selectivity” gets 25."], "members": [{"member": "AcOH [acetic acid]", "r²SCAN+rVV10": -0.5, "rev-vdW-DF2": -0.45, "optB88-vdW": -0.65, "HSE06-D3(BJ)": -0.66}, {"member": "BuPO₃H₂ [butylphosphonic acid]", "r²SCAN+rVV10": -1.42, "rev-vdW-DF2": -1.3, "optB88-vdW": -1.44, "HSE06-D3(BJ)": -1.51}, {"member": "SiMe₃(NMe₂) [(dimethylamino)trimethylsilane]", "r²SCAN+rVV10": -0.55, "rev-vdW-DF2": -0.48, "optB88-vdW": -0.74, "HSE06-D3(BJ)": -0.75}]}, {"quantity": "the energy of the fastest reaction's top on the full layer, from the reactants, in eV", "methods_and_checks": ["Plane-wave PAW DFT on slabs in the DFT code. Learned potentials proposed the structures, r²SCAN+rVV10 converged them, and any other method is a single point on those. Energies have no zero-point terms. Each member has the fastest of its searched reactions, by transition-state theory at 250 °C and 10 Pa, so the sort can change along the series. A product can fall back until its by-product leaves, or until a further step uses it up, which is assumed to take a second. An H atom that splits off an arriving molecule on a metal is assumed not to return. The layer is one packing in a small periodic cell, on an ideal slab, and a missing molecule repeats in every cell. A real layer has a range of gaps, and boundaries and dirt, and can spread aside to make room. A co-reactant can also change it, as by hydrolysing a silane's remaining ligands. So these numbers don't say whether a real film grows. No barrier in a layer has been checked against a measurement. Forty cases on layers were searched again, from another seed and with twice the effort. In r²SCAN+rVV10, 76 bound states moved by 0.06 eV on average (5% of the binding), and three were lower by 0.2 to 0.9 eV. 126 reactions' tops moved by 0.15 eV (13% of their mean distance from the gas's level): 12 were lower by 0.2 to 1.3 eV, and 14 higher by 0.2 to 1.0. So the fastest rate at 250 °C moved over a hundredfold on 17 of 75 faces. Both searches share their potentials and their rules for sites, and can miss the same path. These are calculated steps on ideal slabs, and no forecast of whether or where a film grows, even where the methods agree. A rule that we built on such steps called 22 of 50 published cases of selective deposition rightly (44%), where always saying “no selectivity” gets 25."], "members": [{"member": "AcOH [acetic acid]", "note": "[C₂H₃O₂]* + MoCl₅ → Cl* + [C₂H₃O₂]MoCl₄, where the inhibitor's group is in square brackets. Its top is a constrained structure, and no saddle. Somewhere on its path other bonds changed too, or an inhibitor was pushed up.", "rev-vdW-DF2": 0.71, "optB88-vdW": 0.53, "HSE06-D3(BJ)": 0.69}, {"member": "BuPO₃H₂ [butylphosphonic acid]", "note": "[C₄H₉O₃P]H* + MoCl₅ → [C₄H₉O₃P]MoCl₄* + HCl, where the inhibitor's group is in square brackets.", "r²SCAN+rVV10": -0.5, "rev-vdW-DF2": -0.48, "optB88-vdW": -0.62, "HSE06-D3(BJ)": -0.66}, {"member": "SiMe₃(NMe₂) [(dimethylamino)trimethylsilane]", "note": "O–[C₃H₉Si]* + MoCl₅ → O–MoCl₄* + [C₃H₉Si]Cl, where the inhibitor's group is in square brackets.", "rev-vdW-DF2": 1.38, "optB88-vdW": 1.14}]}]}